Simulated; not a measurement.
{"title": "Electromigration barriers: the Pd vacancy in Pd2Al3", "crystal": {"formula": "Pd2Al3", "structure": "D513", "space group": "P-3m1 (164)", "r²SCAN conventional cell's edges in Å, and its angles": [4.218, 4.218, 5.162, 90.0, 90.0, 119.999]}, "method": "Plane-wave PAW DFT in our DFT code, in a periodic cell of 135 sites, at the perfect crystal's lattice at 0 K, with no spin–orbit coupling or zero-point energy. The learned potential PET-MAD proposed the starting structures, and gives none of the values. Structures and vibrations are r²SCAN's, without spin, with 0.25 eV of Gaussian smearing and k-points about 0.25 Å⁻¹ apart. Energies are single points on an interpolated mesh that is three times as fine, extrapolated from 0.15 eV of smearing to none, each with a search for lower electronic and magnetic states at 0.41 Å⁻¹. PBEsol and RPBE take those structures, scaled to their own volumes of the crystal. The smooth cutoff's middle is 390 eV in r²SCAN and 360 eV in the others. Each energy is corrected to zero pressure, by r²SCAN's stress and bulk modulus.", "lab_check": "This method missed its lab check. The main method differed from the measured values of 12 energies of vacancies' formation and migration by 12% on average; 5 elements' activation energies of self-diffusion by 3% on average; 5 elements' diffusion coefficients at high temperatures by a factor of 6.9 on average (all too low); 7 tracers' activation energies in compounds by 27% on average (5 too high); and 4 tracers' diffusion coefficients in compounds by a factor of 110 on average (all too low). Those are in Al, Co, Cu, Mo, MoSi2, Ni2Si, Ni3Al, NiAl, TiAl and W, and we found no firm value for Ru, Rh or Ir. Only the compounds' tracers were outside our limits. Compounds were taken as exactly stoichiometric, though a slight excess of one element can move their energies by more than these misses.", "our_tests": "In r²SCAN, in five or six crystals of high symmetry, cells of over twice the size moved 24 single defects' formation energies by 2% on average (0.13 eV at most), and 10 vacancies' barriers by 2% (0.08 eV). One of those cells' 9 searches for an interstitial missed its lowest form, by 0.2 eV. Denser k-points moved such energies by under 1% on average, and prefactors by up to threefold. A second search, on another potential, repeated 20 of 20 defects' barriers, and VASP's single points differed on 13 by under 1% on average (0.04 eV at most). A search can still miss a lower form or route. ", "about": "As this defect travels it carries 1 Pd atom the other way. A migration barrier is the highest saddle of the lowest route found on which the defect advances without end, over the lowest form that has the same atoms, which needn't lie on that route. How much it carries depends on its number too, so the activation energy adds its formation energy, with atoms taken from or given to the bulk. That is an effective energy at 300 °C, with the chemical potentials that the bulk's single defects set at the exact composition. Rates are from classical harmonic transition-state theory, with the forms in equilibrium with each other, and are poor for barriers under about 0.15 eV. All methods use r²SCAN's vibrations of all the free atoms, in which any mode under 1.0 THz counts as that, but for a saddle's unstable one. Diffusion is that of a walk on the listed hops. A hop with no prefactor of its own takes that of r²SCAN's limiting one, and a form with no vibrations of its own takes the entropy of r²SCAN's lowest. The walk's count of parallel paths can be threefold off. The temperatures stand for a working chip, an accelerated test and the hottest step in making its wiring, at zero pressure. The current's force isn't calculated here. Lengths are in Å, volumes in Å³, charges in e and moments in μB. Directions have three indices. Bader charges are rough, and are left out where the program found their basins unstable.", "search": {"about": "The potential tried hops of near atoms of either element into an empty site, and of two in a chain where one alone fell back. The defect had to stay within about 5 Å across, with at most three further misplaced atoms or empty sites. It sought no saddle over 7 eV. r²SCAN screened the likely hops by single points, and refined the lowest routes by climbing-image elastic bands.", "on the potential": {"forms": 47, "elastic bands": 247}, "in r²SCAN": {"single points": 40, "relaxations": 3, "elastic bands": 3}}, "effective formation energy of its lowest form, eV": {"r²SCAN": 1.07, "PBEsol": 0.97, "RPBE": 0.9, "spread": "0.17 eV, or 17% of their mean size"}, "supercell": [[12.6537, 0.0, 0.0], [-6.3268, 10.9584, 0.0], [0.0, 0.0, 15.4867]], "perfect crystal, in r²SCAN": {"Al": {"mean Bader charge": 1.81, "mean Bader volume": 7.67}, "Pd": {"mean Bader charge": -2.72, "mean Bader volume": 28.27}}, "forms, with energies over each method's lowest": [{"form": 1, "energy, eV": {"r²SCAN": 0.0, "PBEsol": 0.0, "RPBE": 0.0}, "in r²SCAN": {"parts": [{"part": "Pd vacancy", "neighbours": {"Al": "1 at 2.46, 3 at 2.51, 1 at 2.56, 3 at 2.64", "Pd": "3 at 2.92"}, "neighbours in the perfect cell": {"Al": "1 at 2.52, 3 at 2.57, 4 at 2.64", "Pd": "3 at 2.93"}, "neighbours' mean Bader charges": {"Al": 1.6, "Pd": -3.08}}], "structure": {"elements, in order": "Al81Pd53", "positions": [[0.0, 0.0724, -0.036], [0.0002, 2.4351, 3.2741], [2.1102, 1.217, 1.8152], [-0.0001, 0.0019, 5.1702], [0.0, 2.4353, 8.4999], [2.1054, 1.2197, 6.9864], [0.0, 0.0041, 10.3335], [0.0002, 2.4351, 13.7383], [2.0957, 1.2254, 12.1633], [-2.0462, 3.617, -0.0368], [-2.1145, 6.0949, 3.3343], [-0.0001, 4.872, 1.8151], [-2.1074, 3.6519, 5.1702], [-2.1067, 6.0873, 8.4955], [0.0, 4.8664, 6.9863], [-2.1054, 3.6509, 10.3334], [-2.1129, 6.0919, 13.6599], [0.0, 4.8549, 12.1632], [-4.2144, 7.3076, 0.011], [-4.2147, 9.7327, 3.3342], [-2.1181, 8.518, 1.8225], [-4.2187, 7.3052, 5.1588], [-4.2173, 9.7432, 8.4955], [-2.106, 8.5249, 6.9878], [-4.2174, 7.306, 10.3277], [-4.2165, 9.7353, 13.6599], [-2.108, 8.5238, 12.1527], [4.2218, -0.0022, 0.0065], [4.2266, 2.4365, 3.3342], [6.327, 1.2282, 1.8225], [4.2116, 0.0036, 5.1513], [4.2162, 2.4337, 8.4955], [6.3268, 1.2142, 6.9878], [4.217, 0.0006, 10.3274], [4.2233, 2.437, 13.6599], [6.3269, 1.2167, 12.1527], [2.0465, 3.6165, -0.0359], [2.1144, 6.0948, 3.3342], [4.2195, 4.8712, 1.8285], [2.1073, 3.6519, 5.1702], [2.1067, 6.0874, 8.4955], [4.2171, 4.87, 6.9912], [2.1056, 3.6509, 10.3334], [2.1132, 6.092, 13.6599], [4.217, 4.8699, 12.1566], [0.0001, 7.3101, 0.0064], [0.0001, 9.7408, 3.328], [2.1181, 8.5179, 1.8225], [0.0, 7.2984, 5.1513], [0.0, 9.7409, 8.4951], [2.1059, 8.525, 6.9878], [0.0, 7.3046, 10.3274], [0.0001, 9.7409, 13.6603], [2.1082, 8.5238, 12.1527], [8.432, -0.0022, 0.0065], [8.4271, 2.4366, 3.3343], [10.5435, 1.2169, 1.8154], [8.442, 0.0036, 5.1514], [8.4376, 2.4337, 8.4955], [10.5483, 1.2196, 6.9864], [8.4368, 0.0006, 10.3274], [8.4304, 2.437, 13.6599], [10.5583, 1.2255, 12.1634], [6.327, 3.649, 0.011], [6.3269, 6.088, 3.3352], [8.4344, 4.8713, 1.8284], [6.3268, 3.6537, 5.1588], [6.3268, 6.0881, 8.4974], [8.4366, 4.87, 6.9912], [6.3269, 3.6524, 10.3277], [6.3269, 6.0882, 13.6623], [8.4368, 4.87, 12.1566], [4.2146, 7.3076, 0.0111], [4.2147, 9.7326, 3.3343], [6.327, 8.5215, 1.8285], [4.2186, 7.3052, 5.1587], [4.2174, 9.7432, 8.4956], [6.3268, 8.5242, 6.9912], [4.2175, 7.3059, 10.3277], [4.2167, 9.7355, 13.66], [6.3269, 8.5245, 12.1566], [2.0975, 1.2242, 4.3298], [-0.0001, 2.4353, 5.9676], [2.1098, 1.2172, 9.5131], [0.0001, 2.4353, 11.1515], [2.1079, 1.2182, 14.6902], [-2.1042, 6.0585, 0.8142], [-0.0001, 4.8572, 4.3296], [-2.1055, 6.0856, 5.9711], [0.0001, 4.8714, 9.513], [-2.1076, 6.0861, 11.138], [0.0002, 4.8691, 14.6902], [-4.2412, 9.7597, 0.8142], [-2.1075, 8.5241, 4.3493], [-4.2183, 9.7451, 5.9711], [-2.1087, 8.5233, 9.5122], [-4.2189, 9.7431, 11.1381], [-2.1119, 8.5215, 14.6797], [4.1902, 2.446, 0.8142], [6.3268, 1.2159, 4.3493], [4.2141, 2.4334, 5.9711], [6.3269, 1.2175, 9.5122], [4.2157, 2.435, 11.138], [6.327, 1.2212, 14.6797], [2.1045, 6.0583, 0.8141], [4.2161, 4.8695, 4.3516], [2.1054, 6.0857, 5.9711], [4.2179, 4.8705, 9.5131], [2.1076, 6.0861, 11.1381], [4.2168, 4.8698, 14.6775], [0.0001, 9.7408, 0.8101], [2.1074, 8.5241, 4.3493], [-0.0001, 9.7409, 5.9699], [2.1088, 8.5234, 9.5122], [0.0, 9.7409, 11.1398], [2.1122, 8.5215, 14.6798], [8.464, 2.4461, 0.8142], [10.5561, 1.2242, 4.3298], [8.4396, 2.4334, 5.9712], [10.544, 1.2172, 9.5131], [8.4383, 2.4351, 11.1381], [10.5459, 1.2184, 14.6903], [6.327, 6.088, 0.8158], [8.4374, 4.8695, 4.3516], [6.3268, 6.0881, 5.9772], [8.4358, 4.8705, 9.513], [6.3268, 6.0881, 11.1376], [8.4372, 4.8697, 14.6775], [4.2413, 9.7597, 0.8142], [6.3268, 8.5252, 4.3516], [4.2182, 9.7451, 5.9712], [6.3269, 8.5233, 9.5131], [4.2189, 9.743, 11.1381], [6.3269, 8.5248, 14.6775]]}}}, {"form": 2, "energy, eV": {"r²SCAN": 0.94, "PBEsol": 0.82, "RPBE": 0.79}, "in r²SCAN": {"parts": ["Pd vacancy", "Pd vacancy", {"part": "Pd interstitial", "neighbours": {"Al": "2 at 2.58, 2 at 2.63, 2 at 2.65, 2 at 2.67", "Pd": "2 at 2.96, 2 at 2.99"}}], "the parts' distances from each other": [4.3, 3.01, 3.01]}}], "hops, with energies likewise": [{"hop": 1, "from form": 1, "to form": 2, "moves": ["Pd goes 2.99 Å along about ⟨211⟩, from Pd's site to off the sites"], "saddle, eV": {"r²SCAN": 2.11, "PBEsol": 2.0, "RPBE": 1.79}, "r²SCAN Vineyard prefactor from form 1, THz": 16.0}, {"hop": 2, "from form": 1, "to form": 1, "moves": ["Pd goes 2.91 Å along about ⟨-111⟩, from Pd's site to Pd's site"], "saddle, eV": {"r²SCAN": 2.44, "PBEsol": 2.38, "RPBE": 2.11}, "r²SCAN Vineyard prefactor from form 1, THz": 8.0}], "directions": {"in the basal plane": {"the hops in one period of r²SCAN's route, each in some orientation and sense": [1, 1, 1, 1], "limiting hop": {"r²SCAN": 1, "PBEsol": 1, "RPBE": 1}, "migration barrier, eV": {"r²SCAN": 2.11, "PBEsol": 2.0, "RPBE": 1.79, "spread": "0.31 eV, or 16% of their mean size"}, "activation energy, with its formation, eV": {"r²SCAN": 3.18, "PBEsol": 2.98, "RPBE": 2.7, "spread": "0.48 eV, or 16% of their mean size"}, "r²SCAN migration volume": 3.4, "rates": {"r²SCAN unstable mode, i THz": 2.3, "r²SCAN Vineyard prefactor from form 1, in the fixed cell, THz": 16.0, "prefactor with thermal expansion, as used, THz": 52.0, "log10 of the passages over one such saddle each way, per second, over the number of defects in the lowest form": {"100 °C": {"r²SCAN": -14.7, "PBEsol": -13.4, "RPBE": -10.5, "spread": 4.2}, "300 °C": {"r²SCAN": -4.8, "PBEsol": -3.9, "RPBE": -2.1, "spread": 2.7}, "400 °C": {"r²SCAN": -2.1, "PBEsol": -1.3, "RPBE": 0.3, "spread": 2.4}}}, "log10 of the defect's own diffusion coefficient at 300 °C, in cm²/s": {"r²SCAN": -20.2, "PBEsol": -19.3, "RPBE": -17.4}, "limiting saddle, in r²SCAN": {"moving atoms": [{"element": "Pd", "off the straight line": 0.36, "neighbours": {"Al": "1 at 2.40, 1 at 2.42, 1 at 2.43, 1 at 2.45", "Pd": "1 at 3.00"}, "Bader charge": -1.82, "Bader volume": 26.8}], "structure": {"elements, in order": "Al81Pd53", "positions": [[0.0055, 0.0573, -0.0872], [-0.1541, 2.6413, 3.123], [2.1315, 1.2484, 1.7822], [-0.0834, -0.0412, 5.865], [0.0113, 2.418, 8.4843], [2.1595, 1.258, 6.9341], [0.003, 0.0052, 10.3219], [0.0024, 2.4455, 13.7333], [2.0994, 1.228, 12.1494], [-1.985, 3.5913, 0.0755], [-2.1063, 6.1078, 3.3347], [0.0099, 4.9592, 1.7909], [-2.1067, 3.6575, 5.1524], [-2.1038, 6.0878, 8.4877], [0.0045, 4.8664, 6.9781], [-2.1033, 3.6501, 10.3257], [-2.1144, 6.0801, 13.6508], [0.0032, 4.8534, 12.1475], [-4.208, 7.3098, 0.0073], [-4.1206, 9.5225, 3.268], [-2.0641, 8.5048, 1.7899], [-4.2151, 7.3005, 5.1704], [-4.2252, 9.7622, 8.4783], [-2.1033, 8.527, 6.9799], [-4.2162, 7.3059, 10.3195], [-4.2022, 9.7396, 13.641], [-2.1072, 8.5226, 12.1359], [4.2236, -0.0048, -0.0077], [4.2861, 2.475, 3.3358], [6.3475, 1.2188, 1.8127], [4.1603, 0.0331, 5.2076], [4.2222, 2.4361, 8.4892], [6.3385, 1.2149, 6.9815], [4.2147, 0.0038, 10.3144], [4.2143, 2.4306, 13.6585], [6.3278, 1.221, 12.1509], [2.0364, 3.6214, -0.0391], [2.1221, 6.1099, 3.3285], [4.2266, 4.8972, 1.82], [2.1011, 3.5782, 5.1939], [2.1108, 6.0785, 8.4898], [4.2203, 4.8776, 6.9863], [2.1076, 3.6468, 10.3202], [2.1195, 6.09, 13.651], [4.2197, 4.8665, 12.1559], [0.0112, 7.3169, -0.0215], [0.0148, 9.7394, 3.3202], [2.1282, 8.5246, 1.8117], [0.0087, 7.3012, 5.1516], [-0.0043, 9.747, 8.4882], [2.0747, 8.503, 6.9997], [-0.0023, 7.3022, 10.3179], [0.0002, 9.748, 13.6491], [2.109, 8.523, 12.1486], [8.436, 0.0035, -0.0185], [8.4404, 2.4276, 3.339], [10.4905, 1.19, 1.8089], [8.4458, 0.0209, 5.1152], [8.4163, 2.4484, 8.5047], [10.4498, 1.2612, 7.0073], [8.4354, 0.0015, 10.3255], [8.4428, 2.4447, 13.6653], [10.5627, 1.2279, 12.1635], [6.3252, 3.6502, 0.0069], [6.3273, 6.1175, 3.3402], [8.4366, 4.8736, 1.8324], [6.3355, 3.6583, 5.1426], [6.3297, 6.0601, 8.5072], [8.4502, 4.8759, 6.9839], [6.329, 3.6523, 10.3396], [6.3378, 6.0785, 13.6663], [8.4409, 4.8688, 12.1577], [4.2231, 7.3092, -0.0084], [4.2334, 9.7417, 3.3376], [6.3086, 8.5168, 1.8128], [4.2343, 7.2999, 5.1289], [4.2115, 9.7393, 8.5066], [6.3118, 8.4196, 7.0126], [4.2188, 7.303, 10.3252], [4.2191, 9.735, 13.6522], [6.3311, 8.5245, 12.1525], [0.8146, 0.5067, 3.7109], [0.0006, 2.44, 5.9592], [2.115, 1.2215, 9.5034], [-0.0012, 2.4363, 11.1434], [2.1107, 1.2195, 14.6735], [-2.1023, 6.0702, 0.8027], [0.0308, 4.8648, 4.3335], [-2.0975, 6.0905, 5.9645], [0.0028, 4.866, 9.5014], [-2.1075, 6.0848, 11.1257], [0.0014, 4.8866, 14.6638], [-4.2333, 9.7527, 0.7829], [-2.0882, 8.5464, 4.3483], [-4.2168, 9.7593, 5.9576], [-2.1108, 8.5271, 9.4993], [-4.2185, 9.7411, 11.1218], [-2.0987, 8.5151, 14.6526], [4.1833, 2.4445, 0.8384], [6.2974, 1.2032, 4.3414], [4.2232, 2.4411, 5.9519], [6.3275, 1.2196, 9.5061], [4.2237, 2.4392, 11.1322], [6.3194, 1.226, 14.6759], [2.1161, 6.0728, 0.8001], [4.1926, 4.8537, 4.3448], [2.1133, 6.0878, 5.9659], [4.2206, 4.8683, 9.5092], [2.1091, 6.0845, 11.1314], [4.2163, 4.8588, 14.6782], [0.0125, 9.7428, 0.7957], [2.1168, 8.5288, 4.3378], [0.0087, 9.7426, 5.9632], [2.103, 8.519, 9.5188], [0.0, 9.7413, 11.1315], [2.1203, 8.5273, 14.6673], [8.4542, 2.4507, 0.8084], [10.615, 1.1959, 4.3193], [8.436, 2.4417, 5.9601], [10.5416, 1.2203, 9.517], [8.4395, 2.4364, 11.1412], [10.5565, 1.2221, 14.691], [6.3323, 6.0876, 0.8125], [8.4412, 4.8741, 4.3496], [6.3293, 6.079, 5.968], [8.4371, 4.8687, 9.5071], [6.3311, 6.0852, 11.1418], [8.4523, 4.863, 14.6834], [4.2414, 9.7583, 0.8047], [6.3325, 8.5936, 4.3448], [4.148, 9.7041, 6.0026], [6.3281, 8.5177, 9.5166], [4.2177, 9.7427, 11.1338], [6.3353, 8.5238, 14.6689]]}}}, "along c": {"the hops in one period of r²SCAN's route, each in some orientation and sense": [2, 1, 1], "limiting hop": {"r²SCAN": 2, "PBEsol": 2, "RPBE": 2}, "migration barrier, eV": {"r²SCAN": 2.44, "PBEsol": 2.38, "RPBE": 2.11, "spread": "0.33 eV, or 14% of their mean size"}, "activation energy, with its formation, eV": {"r²SCAN": 3.51, "PBEsol": 3.35, "RPBE": 3.02, "spread": "0.50 eV, or 15% of their mean size"}, "r²SCAN migration volume": 8.1, "rates": {"r²SCAN unstable mode, i THz": 3.6, "r²SCAN Vineyard prefactor from form 1, in the fixed cell, THz": 8.0, "prefactor with thermal expansion, as used, THz": 130.0, "log10 of the passages over one such saddle each way, per second, over the number of defects in the lowest form": {"100 °C": {"r²SCAN": -18.8, "PBEsol": -18.0, "RPBE": -14.4, "spread": 4.4}, "300 °C": {"r²SCAN": -7.3, "PBEsol": -6.8, "RPBE": -4.5, "spread": 2.8}, "400 °C": {"r²SCAN": -4.2, "PBEsol": -3.7, "RPBE": -1.7, "spread": 2.5}}}, "log10 of the defect's own diffusion coefficient at 300 °C, in cm²/s": {"r²SCAN": -21.7, "PBEsol": -21.2, "RPBE": -18.9}, "limiting saddle, in r²SCAN": {"moving atoms": [{"element": "Pd", "off the straight line": 0.0, "neighbours": {"Al": "2 at 2.34, 2 at 2.43"}, "Bader charge": -1.93, "Bader volume": 27.9}], "structure": {"elements, in order": "Al81Pd53", "positions": [[-0.114, -0.1976, 0.0001], [0.0612, 2.3999, 3.2531], [2.2993, 1.1077, 1.9554], [0.0116, -0.005, 5.1667], [-0.003, 2.4369, 8.4827], [2.112, 1.2158, 7.004], [-0.0101, 0.0076, 10.3199], [-0.1906, 2.5453, 13.5309], [2.0478, 1.2529, 12.2337], [-2.0747, 3.633, -0.0357], [-2.1166, 6.0907, 3.3369], [0.0158, 4.9156, 1.8126], [-2.0948, 3.6446, 5.1635], [-2.1123, 6.0899, 8.4932], [0.0035, 4.8616, 6.9724], [-2.1114, 3.6543, 10.322], [-2.1071, 6.0981, 13.6617], [0.0044, 4.9189, 12.1302], [-4.1989, 7.2931, 0.0338], [-4.2222, 9.6924, 3.3564], [-2.1107, 8.5131, 1.825], [-4.2139, 7.3006, 5.1744], [-4.2213, 9.7497, 8.5143], [-2.1056, 8.5213, 6.9935], [-4.2202, 7.3223, 10.3419], [-4.2337, 9.6958, 13.6741], [-2.1012, 8.5205, 12.1498], [4.1837, 0.0197, 0.0358], [4.2576, 2.4632, 3.3565], [6.3347, 1.2242, 1.825], [4.2204, -0.0015, 5.1647], [4.2085, 2.4338, 8.5143], [6.3302, 1.2156, 6.9935], [4.2037, 0.0082, 10.3232], [4.249, 2.4714, 13.6742], [6.3331, 1.2123, 12.1498], [2.223, 3.8503, 0.0001], [2.1282, 6.1035, 3.34], [4.2382, 4.8954, 1.8376], [2.119, 3.6452, 5.1667], [2.103, 6.0866, 8.4898], [4.2197, 4.8645, 6.9969], [2.0974, 3.6577, 10.3199], [2.1205, 6.1181, 13.6492], [4.2217, 4.8948, 12.1467], [-0.0189, 7.3181, -0.0339], [-0.0127, 9.7482, 3.3346], [2.0739, 8.5434, 1.8452], [0.0024, 7.2889, 5.1448], [-0.0066, 9.7446, 8.4966], [2.1051, 8.5254, 6.9894], [-0.004, 7.3106, 10.3123], [-0.0072, 9.745, 13.6564], [2.0908, 8.5337, 12.143], [8.4156, 0.0102, -0.0339], [8.4296, 2.4405, 3.3369], [10.5136, 1.1813, 1.8126], [8.4514, 0.0063, 5.1448], [8.4325, 2.4371, 8.4932], [10.5542, 1.219, 6.9724], [8.4295, 0.001, 10.3123], [8.428, 2.4286, 13.6618], [10.505, 1.1895, 12.1302], [6.3471, 3.6426, 0.0338], [6.3451, 6.0774, 3.3437], [8.4431, 4.8662, 1.8303], [6.3331, 3.6518, 5.1743], [6.3308, 6.0857, 8.4974], [8.4425, 4.8665, 6.9901], [6.3113, 3.6465, 10.3419], [6.3619, 6.0677, 13.6416], [8.4486, 4.863, 12.1521], [4.2179, 7.3056, 0.0], [4.2141, 9.7164, 3.34], [6.3154, 8.4931, 1.8375], [4.2182, 7.3054, 5.1712], [4.2162, 9.7467, 8.4898], [6.3329, 8.5246, 6.9969], [4.2176, 7.3058, 10.3155], [4.1977, 9.7157, 13.6492], [6.3076, 8.5077, 12.1467], [2.1184, 1.2121, 4.3921], [0.0042, 2.4328, 5.9669], [2.1048, 1.22, 9.5198], [-0.0095, 2.4407, 11.0944], [1.0542, 1.8266, 15.4864], [-2.09, 6.0607, 0.8124], [0.0152, 4.8363, 4.3055], [-2.0965, 6.0781, 5.9648], [-0.0057, 4.8814, 9.4974], [-2.1138, 6.0924, 11.1336], [0.0168, 4.8341, 14.6904], [-4.2347, 9.7771, 0.7962], [-2.1041, 8.5188, 4.3531], [-4.2122, 9.7299, 5.9893], [-2.1214, 8.5331, 9.5219], [-4.2331, 9.7749, 11.1813], [-2.1279, 8.5506, 14.6743], [4.1781, 2.4316, 0.7963], [6.333, 1.2156, 4.3531], [4.2302, 2.4357, 5.9893], [6.312, 1.2235, 9.5219], [4.1807, 2.4313, 11.1813], [6.2937, 1.2203, 14.6743], [2.0979, 6.1571, 0.8223], [4.2236, 4.8755, 4.3571], [2.1078, 6.0822, 5.9688], [4.2134, 4.8665, 9.5179], [2.1105, 6.0955, 11.1296], [4.2832, 4.8954, 14.6645], [-0.0072, 9.745, 0.8099], [2.1016, 8.5275, 4.3639], [0.0023, 9.7395, 5.9745], [2.1055, 8.5252, 9.5058], [-0.009, 9.746, 11.135], [2.0981, 8.5295, 14.6639], [8.469, 2.4324, 0.8125], [10.5819, 1.2215, 4.3055], [8.4506, 2.4293, 5.9648], [10.5324, 1.217, 9.4974], [8.4296, 2.4372, 11.1336], [10.5846, 1.2212, 14.6904], [6.3377, 6.0818, 0.8228], [8.4447, 4.8652, 4.3518], [6.3303, 6.086, 5.981], [8.4335, 4.8717, 9.5123], [6.3342, 6.0838, 11.1229], [8.4431, 4.8662, 14.6769], [4.1526, 9.7158, 0.8223], [6.3253, 8.5157, 4.3571], [4.2224, 9.7447, 5.9688], [6.328, 8.529, 9.5179], [4.2122, 9.7358, 11.1296], [6.3379, 8.4542, 14.6645]]}}}}, "for reference, copper's vacancy, calculated alike": {"migration barrier, eV": {"r²SCAN": 0.81, "PBEsol": 0.82, "RPBE": 0.69}, "activation energy, with its formation, eV": {"r²SCAN": 1.96, "PBEsol": 2.07, "RPBE": 1.68}}, "run_times": ["r²SCAN relaxation of the crystal, and its stresses in each functional, in our DFT code (5 atoms): 66 s on 16 vCPUs (AMD EPYC).", "r²SCAN relaxation in our DFT code (135 atoms): 10 s on one H200.", "r²SCAN single point, with a search for lower electronic states, in our DFT code (135 atoms): 18 s on one H200.", "PBEsol single point, with a search for lower electronic states, in our DFT code (135 atoms): 13 s on one H200.", "RPBE single point, with a search for lower electronic states, in our DFT code (135 atoms): 13 s on one H200.", "r²SCAN vibrations in our DFT code, 2 runs (135 atoms): 12 to 13 s each on one H200.", "search for forms and paths on a learned potential (134 atoms): 2,524 s on 16 vCPUs (AMD EPYC).", "r²SCAN single points on proposed structures in our DFT code, 7 runs (134 atoms): 14 to 17 s each on one H100.", "r²SCAN relaxation in our DFT code, 3 runs (134 atoms): 10 to 15 s each on one H100.", "r²SCAN climbing-image elastic band in our DFT code, 3 runs (134 atoms): 25 to 34 s each on one H100.", "r²SCAN single point, with a search for lower electronic states, in our DFT code, 4 runs (134 atoms): 21 to 34 s each on one H100.", "PBEsol single point, with a search for lower electronic states, in our DFT code, 4 runs (134 atoms): 15 to 20 s each on one H100.", "RPBE single point, with a search for lower electronic states, in our DFT code, 4 runs (134 atoms): 16 to 19 s each on one H100.", "r²SCAN vibrations, for some of the atoms, in our DFT code, 16 runs (134 atoms): 81 to 124 s each on one H100."]}